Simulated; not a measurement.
{"formula": "Hf2GaTe", "space_group": "Cmcm", "property": "orbital make-up of the electronic states", "method": {"name": "r²SCAN+rVV10, with Löwdin's projections of the states", "program": "our DFT code", "known_error": "In our tests on 61 crystals, our DFT code and VASP agreed within 0.05 eV on a centre and 1 point on a share nine times in ten, but another choice of orbitals often changes a share by 10 to 60% of itself, and typically moves a centre by 0.1 eV, or by 0.3 for an early metal's d and 0.7 for a metal's p."}, "notes": ["Our DFT code projects the states on free atoms' orbitals, made orthogonal by Löwdin's method, and our own script averages over energy, so counts and shares are approximate.", "A shell's centre is the mean energy of the middle 80% of its filled states, over all its element's atoms, and its marks are the means around their 10% and 90% points. Its count includes its share of the bonds, so a formally empty shell has one too.", "Energies are from the Fermi level, and states are counted down to −17 eV. A shell may have gaps between its marks, so its centre is a mean and needn't be a level. Weight in a distant band can pull a mark far out, and the centre too.", "Densities of states are of both spins, and are converged to about 5%, except beside narrow peaks and in dips. Those at the Fermi level are averaged over about 0.1 eV, so beside a steep edge they take in its tail.", "The rest of the states lies in shells that aren't named, such as most elements' outer s, or in no orbital, as between the atoms. Most metals' empty p shells aren't projected on, so their neighbours' counts and shares take in part of that weight.", "These states are calculated without spin–orbit coupling, which would split Hf 5d and Te 5p."], "values": {"filled_shells": {"Hf 5d": {"electrons_per_atom": 3.1, "centre_eV": -2.33, "lower_mark_eV": -6.7, "upper_mark_eV": -0.5}, "Ga 4s": {"electrons_per_atom": 1.0, "centre_eV": -7.36, "lower_mark_eV": -9.9, "upper_mark_eV": -3.8}, "Ga 4p": {"electrons_per_atom": 2.4, "centre_eV": -3.17, "lower_mark_eV": -7.5, "upper_mark_eV": -1.0}, "Te 5s": {"electrons_per_atom": 1.7, "centre_eV": -12.47, "lower_mark_eV": -13.2, "upper_mark_eV": -8.7}, "Te 5p": {"electrons_per_atom": 4.3, "centre_eV": -4.12, "lower_mark_eV": -6.0, "upper_mark_eV": -2.3}}, "states_at_the_fermi_level_per_eV_per_atom": 0.3, "mean_states_per_eV_per_atom_in_ranges_from_the_fermi_level": {"−1.5 to 0 eV": 0.58, "−0.3 to 0 eV": 0.32, "0 to 0.3 eV": 0.31, "0 to 1.5 eV": 0.53}, "shares_at_the_fermi_level_percent": {"Hf 5d": 81, "Ga 4p": 8, "Te 5p": 5, "Te 5s": 1, "the rest": 5}, "states_at_the_fermi_level_per_eV_per_atom_of_its_element": {"Hf 5d": 0.48, "Ga 4s": 0.005, "Ga 4p": 0.094, "Te 5s": 0.009, "Te 5p": 0.065}}, "structure": {"cell": {"a": 3.729, "b": 24.535, "c": 3.767}, "sites": [["Hf", "4c", 0, 0.065, 0.25], ["Hf", "4c", 0, 0.359, 0.25], ["Ga", "4c", 0, 0.4686, 0.25], ["Te", "4c", 0, 0.1903, 0.25]], "relaxed_in": "r²SCAN+rVV10", "starting_structure": "a guess, made by putting other elements into another crystal's structure, and relaxing or resizing it with learned potentials"}, "ground_state": {"method": "r²SCAN+rVV10", "program": "our DFT code", "energy_above_hull_meV_per_atom": 0, "magnetic_order": "none"}, "notes_on_the_results": {"notes": ["Within 1.5 eV of the Fermi level the density of states, per eV and atom and averaged over about 0.1 eV, is highest (0.96) at −1.15 eV. It stays above half of that from −1.53 to −0.73 eV, which reaches beyond those 1.5 eV. Within 1.5 eV of the Fermi level it is lowest (0.30) at −0.05 eV."]}, "run_times": {"this_property": ["Our DFT code, r²SCAN+rVV10 single point with density of states (8 atoms, 10×10×10 k-mesh, 5,508-point k-mesh for the density of states): 70 s on 16 vCPUs (AMD EPYC)."]}}